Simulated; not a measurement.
{"subject": "Diffusion of C along the Σ11 (113)[1-10] symmetric tilt boundary of Mo (bcc)", "series": ["Solutes and the host's own atoms diffusing along the Σ11 (113)[1-10] symmetric tilt boundary of Mo (bcc), in which the moving element changes", "Diffusion of C along grain boundaries of Mo (bcc), in which the boundary changes", "Diffusion of C along the Σ11 (113)[1-10] symmetric tilt boundary of metals, in which the host changes"], "method": "Plane-wave PAW r²SCAN, at a cutoff of 450 eV, with no spin–orbit coupling, zero-point energy, tunnelling or entropy. The periodic cell has 168 sites and one defect, 10.0 Å from its images. Its size is fixed, as are the atoms at its second boundary, 13.6 Å away. The perfect crystal's cell has 128 sites, and meshes that are about as dense. A learned potential proposed the defect's forms and the hops between them, some of several atoms at once, within about 4.5 Å of the boundary. An optimiser of ours then relaxed on r²SCAN's forces the forms that might be lowest, and the forms and saddles of the lowest routes, aiming at 0.03 eV/Å, on 4 k-points and with a Gaussian smearing of 0.25 eV. Those runs had no spin. For some lesser hop it found only a path that stays under the route's top, and no saddle. Hops in which atoms pass from site to site in a ring round the cell were left out. Each relaxed hop was traced from end to end, in steps that move no atom by more than about 1 Å, so a short one may have no points but its ends and its top. No frequencies were calculated. Each energy is a single point on 22 k-points, with a search for lower electronic states, extrapolated from a smearing of 0.15 eV. There the program solves a few k-points and interpolates to the rest, and the search's trials take a coarser mesh. The other methods are such single points on r²SCAN's deciding structures, on 22 k-points, scaled to their own volume of Mo: PBEsol (390 eV, lengths × 0.9932) and RPBE (390 eV, lengths × 1.008). Lengths, charges and moments are r²SCAN's. A route is a chain of hops that carries C on without end, at least partly along the named direction, and its migration barrier is its highest point over that defect's lowest form. Each activation energy counts from the lowest state in its own cell, so where the boundary binds the mover it can have a higher one than the crystal and still carry more. An activation energy adds the cost of forming that defect from the lowest state of C in the same cell, with the host's atoms taken from or given to the perfect crystal. C was made to travel only as an interstitial.", "known_errors": "In random cases without a gap, a second search, twice as hard and on another potential, changed the easiest direction's value by 0.03 eV on average (2% of the mean value), and by over 0.1 eV in 4 of 32, and the other direction's by 0.02 eV on average (1% of the mean value), and by over 0.1 eV in 3 of 32. In tests, mostly of metals' grain boundaries, a new search in a cell of about twice the area changed the easiest direction's value by 0.15 eV on average (8% of the mean value), and by over 0.1 eV in 7 of 12, and the other direction's by 0.13 eV on average (6% of the mean value), and by over 0.1 eV in 3 of 11. One ordered boundary or interface at 0 K isn't a real one, which is more disordered and has many routes.", "lab_check": "This sort missed its lab check, of activation energies in metals. Differences between guests in one metal were off by 0.41 eV, or 148% of their measured size. Differences between metals' self-diffusion were off by 0.50 eV, or 54% of their measured size. Most guests' measurements are of the triple product, which includes segregation, and were compared with the route's top over the guest in the perfect crystal. The median of three of our higher-energy boundaries stood for a polycrystal. Each was taken in its easiest direction, though a real polycrystal needs the harder ones too.", "clean_boundary": {"method": "r²SCAN", "crystal": "bcc", "sigma": 11, "disorientation_deg": 50.48, "energy_J_m2": 2.032, "excess_volume_A": 0.28, "work_of_separation_J_m2": 4.6, "roomiest_hole_radius_A": 2.22, "roomiest_hole_radius_in_the_bulk_A": 1.76, "repeat_in_coincidence_cells": 1, "found_by": "A search of 5,109 trials on interatomic potentials, ranked by the learned PET-MAD, varied the grains' slide, the boundary's number of atoms and its repeat, at the crystal's composition. r²SCAN relaxed the lowest candidates, and this is the lowest of those that ended soundly, or the simplest that ties with it."}, "in_the_perfect_crystal": [{"defect": "C on a site", "searched": {"PET-MAD": {"starts": 5, "forms": 1}, "r²SCAN": {"forms": 1}}, "forms": [{"form": "A", "C": {"neighbours_A": {"Mo": [2.12, 2.12, 2.12, 2.12, 2.12]}, "next_atom_beyond_those_A": 3.42, "Voronoi_volume_A3": 13.0, "from_the_nearest_Mo_site_A": 1.31, "Bader_charge_e": -1.35}, "over_the_lowest_form_eV": {"r²SCAN": 0.0}}], "lowest_form_over_the_lowest_state_of_C_here_eV": {"r²SCAN": 1.39, "PBEsol": 1.29, "RPBE": 1.24}}, {"defect": "C as an interstitial", "searched": {"PET-MAD": {"starts": 18, "forms": 1, "paths": 9}, "r²SCAN": {"forms": 1, "paths": 1}}, "forms": [{"form": "A", "C": {"neighbours_A": {"Mo": [1.94, 1.94, 2.18, 2.18, 2.18, 2.18]}, "next_atom_beyond_those_A": 3.54, "Voronoi_volume_A3": 9.2, "Bader_charge_e": -1.55}, "over_the_lowest_form_eV": {"r²SCAN": 0.0}}], "lowest_form_over_the_lowest_state_of_C_here_eV": {"r²SCAN": 0.0, "PBEsol": 0.0, "RPBE": 0.0}, "main_hops": [{"hop": 1, "between_forms": ["A", "A"], "atoms_that_move_A": [["C", 1.58]], "C_at_the_top": {"neighbours_A": {"Mo": [1.98, 1.99, 1.99, 1.99]}, "next_atom_beyond_those_A": 2.82, "Voronoi_volume_A3": 10.2, "Bader_charge_e": -1.39}, "top_over_its_two_ends_eV": {"r²SCAN": [1.32, 1.32]}, "top_over_the_lowest_form_eV": {"r²SCAN": 1.32}}], "lowest_route_in_any_direction": {"hops_in_a_repeat": 2, "repeat_A": 3.15, "highest_hop": 1, "migration_barrier_eV": {"r²SCAN": 1.32, "PBEsol": 1.33, "RPBE": 1.24}}}], "at_the_boundary": [{"defect": "C on a site", "searched": {"PET-MAD": {"starts": 34, "forms": 19}, "r²SCAN": {"forms": 1}}, "forms": [{"form": "A", "C": {"height_A": 0.18, "neighbours_A": {"Mo": [2.05, 2.08, 2.11, 2.11, 2.13]}, "next_atom_beyond_those_A": 3.38, "Voronoi_volume_A3": 11.8, "from_the_nearest_Mo_site_A": 1.17, "Bader_charge_e": -1.41}, "over_the_lowest_form_eV": {"r²SCAN": 0.0}}], "lowest_form_over_the_lowest_state_of_C_here_eV": {"r²SCAN": 2.0, "PBEsol": 2.03, "RPBE": 1.85}}, {"defect": "C as an interstitial", "searched": {"PET-MAD": {"starts": 134, "forms": 63, "paths": 907}, "r²SCAN": {"forms": 23, "paths": 11, "further_tops_looked_at": 87}}, "forms": [{"form": "A", "C": {"height_A": 0.18, "neighbours_A": {"Mo": [2.12, 2.12, 2.21, 2.26, 2.28, 2.3, 2.32]}, "next_atom_beyond_those_A": 3.44, "Voronoi_volume_A3": 10.0, "Bader_charge_e": -1.55}, "over_the_lowest_form_eV": {"r²SCAN": 0.0}}, {"form": "B", "C": {"height_A": 0.18, "neighbours_A": {"Mo": [2.12, 2.12, 2.21, 2.26, 2.28, 2.3, 2.32]}, "next_atom_beyond_those_A": 3.44, "Voronoi_volume_A3": 10.0, "Bader_charge_e": -1.55}, "over_the_lowest_form_eV": {"r²SCAN": 0.0}}, {"form": "C", "C": {"height_A": 1.56, "neighbours_A": {"Mo": [2.06, 2.12, 2.14, 2.15, 2.21, 2.21]}, "next_atom_beyond_those_A": 3.2, "Voronoi_volume_A3": 10.1, "Bader_charge_e": -1.52}, "over_the_lowest_form_eV": {"r²SCAN": 0.95}}, {"form": "D", "C": {"height_A": 0.95, "neighbours_A": {"Mo": [1.99, 2.01, 2.17, 2.23, 2.34, 2.59]}, "next_atom_beyond_those_A": 3.3, "Voronoi_volume_A3": 11.4, "Bader_charge_e": -1.46}, "over_the_lowest_form_eV": {"r²SCAN": 1.54}}, {"form": "E", "C": {"height_A": 0.17, "neighbours_A": {"Mo": [2.05, 2.05, 2.08, 2.09, 2.21, 2.21]}, "next_atom_beyond_those_A": 3.35, "Voronoi_volume_A3": 9.6, "Bader_charge_e": -1.54}, "over_the_lowest_form_eV": {"r²SCAN": 1.88}}, {"form": "F", "C": {"height_A": 1.26, "neighbours_A": {"Mo": [1.97, 1.97, 2.14, 2.15, 2.15, 2.3]}, "next_atom_beyond_those_A": 3.27, "Voronoi_volume_A3": 9.6, "Bader_charge_e": -1.52}, "over_the_lowest_form_eV": {"r²SCAN": 3.1}}, {"form": "G", "C": {"height_A": 0.18, "neighbours_A": {"Mo": [2.1, 2.21, 2.22, 2.23, 2.24, 2.25]}, "next_atom_beyond_those_A": 3.42, "Voronoi_volume_A3": 11.9, "Bader_charge_e": -1.34}, "host_atoms_well_off_their_sites": 2, "over_the_lowest_form_eV": {"r²SCAN": 3.1}}], "lowest_form_over_the_lowest_state_of_C_here_eV": {"r²SCAN": 0.0, "PBEsol": 0.0, "RPBE": 0.0}, "main_hops": [{"hop": 1, "between_forms": ["B", "D"], "atoms_that_move_A": [["C", 1.61]], "C_at_the_top": {"height_A": 0.58, "neighbours_A": {"Mo": [1.98, 2.02, 2.27, 2.31, 2.4]}, "next_atom_beyond_those_A": 2.85, "Voronoi_volume_A3": 11.7, "Bader_charge_e": -1.37}, "top_over_its_two_ends_eV": {"r²SCAN": [1.71, 0.17]}, "top_over_the_lowest_form_eV": {"r²SCAN": 1.71}}, {"hop": 2, "between_forms": ["D", "D"], "atoms_that_move_A": [["C", 2.13]], "C_at_the_top": {"height_A": 1.43, "neighbours_A": {"Mo": [1.96, 1.98]}, "next_atom_beyond_those_A": 2.31, "Voronoi_volume_A3": 11.9, "Bader_charge_e": -1.36}, "top_over_its_two_ends_eV": {"r²SCAN": [0.35, 0.35]}, "top_over_the_lowest_form_eV": {"r²SCAN": 1.9}}, {"hop": 3, "between_forms": ["C", "B"], "atoms_that_move_A": [["C", 2.94]], "C_at_the_top": {"height_A": 0.85, "neighbours_A": {"Mo": [1.97, 2.03, 2.24, 2.24, 2.44]}, "next_atom_beyond_those_A": 2.93, "Voronoi_volume_A3": 12.3, "Bader_charge_e": -1.31}, "top_over_its_two_ends_eV": {"r²SCAN": [1.29, 2.23]}, "top_over_the_lowest_form_eV": {"r²SCAN": 2.24}}, {"hop": 4, "between_forms": ["G", "F"], "atoms_that_move_A": [["C", 1.95], ["Mo", 1.5], ["Mo", 1.07]], "C_at_the_top": {"height_A": 0.33, "neighbours_A": {"Mo": [2.26, 2.3, 2.36, 2.38, 2.46, 2.54, 2.74, 2.76, 2.84]}, "next_atom_beyond_those_A": 2.93, "Voronoi_volume_A3": 12.1, "Bader_charge_e": -1.32}, "top_over_its_two_ends_eV": {"r²SCAN": [0.56, 0.56]}, "top_over_the_lowest_form_eV": {"r²SCAN": 3.66}}, {"hop": 5, "between_forms": ["F", "E"], "atoms_that_move_A": [["C", 2.91]], "C_at_the_top": {"height_A": 0.5, "neighbours_A": {"Mo": [1.96, 1.99, 2.15, 2.23, 2.24]}, "next_atom_beyond_those_A": 2.96, "Voronoi_volume_A3": 10.8, "Bader_charge_e": -1.38}, "top_over_its_two_ends_eV": {"r²SCAN": [0.63, 1.85]}, "top_over_the_lowest_form_eV": {"r²SCAN": 3.73}}, {"hop": 6, "between_forms": ["C", "G"], "atoms_that_move_A": [["C", 2.33], ["Mo", 2.06], ["Mo", 1.23]], "C_at_the_top": {"height_A": 0.17, "neighbours_A": {"Mo": [1.99, 2.0, 2.03, 2.14, 2.2]}, "next_atom_beyond_those_A": 3.14, "Voronoi_volume_A3": 11.0, "Bader_charge_e": -1.37}, "top_over_its_two_ends_eV": {"r²SCAN": [3.07, 0.92]}, "top_over_the_lowest_form_eV": {"r²SCAN": 4.02}}], "lowest_route_along_[1-10]": {"hops_in_a_repeat": 3, "repeat_A": {"[1-10]": 4.46, "[33-2]": 0.0}, "highest_hop": 2, "migration_barrier_eV": {"r²SCAN": 1.9, "PBEsol": 2.0, "RPBE": 1.82}}, "lowest_route_along_[33-2]": {"hops_in_a_repeat": 6, "repeat_A": {"[1-10]": 6.68, "[33-2]": 7.39}, "highest_hop": 6, "migration_barrier_eV": {"r²SCAN": 4.02, "PBEsol": 4.11, "RPBE": 3.74}}}], "result": {"in the perfect crystal": {"carried_in_r²SCAN_by": "C as an interstitial", "activation_energy_eV": {"r²SCAN": 1.32, "PBEsol": 1.33, "RPBE": 1.24}}, "along [1-10]": {"carried_in_r²SCAN_by": "C as an interstitial", "activation_energy_eV": {"r²SCAN": 1.9, "PBEsol": 2.0, "RPBE": 1.82}}, "along [33-2]": {"carried_in_r²SCAN_by": "C as an interstitial", "activation_energy_eV": {"r²SCAN": 4.02, "PBEsol": 4.11, "RPBE": 3.74}}, "segregation_energy_eV_negative_if_bound": {"r²SCAN": -3.07, "PBEsol": -3.05, "RPBE": -2.78}, "easiest_top_over_the_lowest_state_in_the_perfect_crystal_eV": {"r²SCAN": -1.17, "PBEsol": -1.05, "RPBE": -0.96}, "easiest_direction_less_the_perfect_crystal_eV": {"r²SCAN": 0.58, "PBEsol": 0.66, "RPBE": 0.58}, "agreement": "The methods agree on the sign. In r²SCAN, PBEsol and RPBE the activation energy is higher along the boundary. They span 0.08 eV, or 12% of the largest.", "with_the_segregation_energy_counted": {"about": "That difference plus the segregation energy is the change in the activation energy of the flux of C, while it's dilute and in equilibrium with the perfect crystal. A strongly bound one soon fills its sites, and then gains less.", "easiest_direction_less_the_perfect_crystal_eV": {"r²SCAN": -2.49, "PBEsol": -2.39, "RPBE": -2.2}, "agreement": "The methods agree on the sign. In r²SCAN, PBEsol and RPBE that flux has a lower activation energy along the boundary. They span 0.29 eV, or 12% of the largest."}, "log10_rates": {"about": "The common logarithm of (kT/h) exp(−E/kT), per second, with that activation energy as E. The prefactor is assumed, and entropies and correlation are left out, so it may be off by a few powers of ten.", "at_100_C": {"easiest direction": {"r²SCAN": -12.8, "PBEsol": -14.1, "RPBE": -11.7, "spread": 2.4}, "perfect crystal": {"r²SCAN": -4.9, "PBEsol": -5.1, "RPBE": -3.9, "spread": 1.2}}, "at_400_C": {"easiest direction": {"r²SCAN": -1.1, "PBEsol": -1.8, "RPBE": -0.5, "spread": 1.3}, "perfect crystal": {"r²SCAN": 3.3, "PBEsol": 3.2, "RPBE": 3.9, "spread": 0.7}}}}, "structures": {"of": "C as an interstitial, at the boundary, relaxed in r²SCAN", "cell_A": [[6.6838, 7.3892, 0.0], [-6.6838, 7.3892, 0.0], [0.0, 0.0, 27.1508]], "boundary_at_z_A": 13.58, "symbols": "Mo Mo Mo Mo Mo Mo Mo Mo Mo Mo Mo Mo Mo Mo Mo Mo Mo Mo Mo Mo Mo Mo Mo Mo Mo Mo Mo Mo Mo Mo Mo Mo Mo Mo Mo Mo Mo Mo Mo Mo Mo Mo Mo Mo Mo Mo Mo Mo Mo Mo Mo Mo Mo Mo Mo Mo Mo Mo Mo Mo Mo Mo Mo Mo Mo Mo Mo Mo Mo Mo Mo Mo Mo Mo Mo Mo Mo Mo Mo Mo Mo Mo Mo Mo Mo Mo Mo Mo Mo Mo Mo Mo Mo Mo Mo Mo Mo Mo Mo Mo Mo Mo Mo Mo Mo Mo Mo Mo Mo Mo Mo Mo Mo Mo Mo Mo Mo Mo Mo Mo Mo Mo Mo Mo Mo Mo Mo Mo Mo Mo Mo Mo Mo Mo Mo Mo Mo Mo Mo Mo Mo Mo Mo Mo Mo Mo Mo Mo Mo Mo Mo Mo Mo Mo Mo Mo Mo Mo Mo Mo Mo Mo Mo Mo Mo Mo Mo Mo C", "lowest_form_A": [[-1.11, 7.18, 0.16], [-1.11, 4.39, 0.2], [3.34, 1.75, 0.41], [1.11, 6.43, 1.46], [1.11, 3.72, 1.67], [1.11, 1.04, 25.18], [1.11, 3.63, 25.9], [1.11, 6.36, 26.04], [-3.34, 14.56, 0.16], [-3.34, 11.78, 0.2], [1.11, 9.14, 0.41], [-1.11, 13.82, 1.46], [-1.11, 11.11, 1.67], [-1.11, 8.43, 25.18], [-1.11, 11.02, 25.9], [-1.11, 13.75, 26.04], [1.11, 14.56, 0.16], [1.11, 11.78, 0.2], [5.57, 9.14, 0.41], [3.34, 13.82, 1.46], [3.34, 11.11, 1.67], [3.34, 8.43, 25.18], [3.34, 11.02, 25.9], [3.34, 13.75, 26.04], [1.11, 1.13, 2.28], [-1.12, 5.72, 2.75], [3.34, 3.08, 3.08], [3.34, 0.4, 3.66], [1.11, 5.05, 4.15], [1.12, 2.41, 4.57], [-1.11, 7.09, 5.07], [-1.11, 4.4, 5.55], [3.34, 1.74, 6.0], [1.12, 6.43, 6.48], [1.12, 3.74, 6.97], [1.12, 1.05, 7.44], [-1.11, 5.74, 7.93], [3.34, 3.07, 8.39], [3.35, 0.39, 8.84], [1.12, 5.05, 9.36], [1.12, 2.42, 9.8], [-1.1, 7.07, 10.25], [-1.11, 4.4, 10.87], [3.34, 1.75, 11.19], [1.12, 6.36, 11.61], [1.12, 3.76, 12.31], [1.12, 0.99, 12.47], [3.37, 0.17, 13.75], [3.39, 2.91, 13.76], [-1.0, 5.58, 13.77], [1.12, 0.97, 15.04], [1.12, 3.73, 15.2], [1.12, 6.33, 15.9], [3.34, 1.71, 16.33], [-1.11, 4.35, 16.65], [-1.11, 7.02, 17.25], [1.12, 2.37, 17.72], [1.12, 5.0, 18.15], [3.34, 0.33, 18.67], [3.34, 3.01, 19.13], [-1.11, 5.67, 19.58], [1.12, 0.98, 20.07], [1.12, 3.67, 20.55], [1.11, 6.35, 21.03], [3.34, 1.66, 21.52], [-1.11, 4.33, 21.97], [-1.11, 7.0, 22.43], [1.12, 2.33, 22.94], [1.11, 4.95, 23.38], [3.34, 0.32, 23.83], [3.34, 2.98, 24.47], [-1.11, 5.63, 24.77], [-1.11, 8.52, 2.28], [-3.34, 13.11, 2.75], [1.11, 10.46, 3.08], [1.11, 7.79, 3.66], [-1.12, 12.44, 4.14], [-1.11, 9.8, 4.57], [-3.34, 14.48, 5.07], [-3.34, 11.79, 5.55], [1.11, 9.12, 6.0], [-1.11, 13.82, 6.48], [-1.11, 11.13, 6.97], [-1.11, 8.44, 7.44], [-3.34, 13.13, 7.93], [1.12, 10.46, 8.38], [1.12, 7.78, 8.85], [-1.11, 12.45, 9.35], [-1.11, 9.83, 9.8], [-3.35, 14.46, 10.25], [-3.34, 11.79, 10.87], [1.12, 9.16, 11.18], [-1.12, 13.73, 11.59], [-1.11, 11.15, 12.3], [-1.11, 8.41, 12.46], [1.12, 7.71, 13.75], [1.12, 10.44, 13.76], [-3.45, 12.96, 13.77], [-1.11, 8.38, 15.06], [-1.12, 11.11, 15.22], [-1.12, 13.69, 15.91], [1.12, 9.12, 16.34], [-3.34, 11.74, 16.65], [-3.34, 14.41, 17.25], [-1.11, 9.77, 17.72], [-1.11, 12.4, 18.16], [1.12, 7.72, 18.67], [1.12, 10.4, 19.14], [-3.34, 13.06, 19.58], [-1.11, 8.37, 20.07], [-1.11, 11.06, 20.55], [-1.11, 13.74, 21.03], [1.12, 9.05, 21.52], [-3.34, 11.72, 21.97], [-3.34, 14.39, 22.43], [-1.11, 9.72, 22.94], [-1.12, 12.34, 23.39], [1.11, 7.71, 23.83], [1.11, 10.37, 24.47], [-3.34, 13.02, 24.77], [3.34, 8.52, 2.28], [1.11, 13.11, 2.75], [5.57, 10.46, 3.08], [5.57, 7.79, 3.66], [3.34, 12.44, 4.14], [3.34, 9.8, 4.57], [1.11, 14.48, 5.07], [1.11, 11.79, 5.55], [5.57, 9.12, 6.0], [3.34, 13.82, 6.48], [3.34, 11.12, 6.97], [3.34, 8.44, 7.44], [1.12, 13.13, 7.93], [5.57, 10.46, 8.39], [5.57, 7.78, 8.84], [3.34, 12.45, 9.35], [3.34, 9.83, 9.8], [1.12, 14.47, 10.25], [1.12, 11.8, 10.88], [5.58, 9.14, 11.19], [3.35, 13.73, 11.59], [3.35, 11.15, 12.3], [3.34, 8.41, 12.46], [5.55, 7.57, 13.75], [5.53, 10.3, 13.76], [1.11, 13.02, 13.84], [3.35, 8.38, 15.06], [3.35, 11.11, 15.22], [3.35, 13.69, 15.91], [5.58, 9.1, 16.33], [1.12, 11.75, 16.65], [1.12, 14.41, 17.25], [3.35, 9.77, 17.72], [3.34, 12.4, 18.16], [5.57, 7.72, 18.67], [5.57, 10.4, 19.13], [1.12, 13.06, 19.58], [3.34, 8.37, 20.07], [3.34, 11.06, 20.55], [3.34, 13.74, 21.03], [5.57, 9.05, 21.52], [1.11, 11.72, 21.97], [1.11, 14.39, 22.43], [3.34, 9.72, 22.94], [3.34, 12.34, 23.39], [5.57, 7.71, 23.83], [5.57, 10.37, 24.47], [1.12, 13.02, 24.77], [1.12, 5.49, 13.76]], "top_of_the_easiest_route_A": [[-1.11, 7.18, 0.16], [-1.11, 4.39, 0.2], [3.34, 1.75, 0.41], [1.11, 6.43, 1.46], [1.11, 3.72, 1.67], [1.11, 1.04, 25.18], [1.11, 3.63, 25.9], [1.11, 6.36, 26.04], [-3.34, 14.56, 0.16], [-3.34, 11.78, 0.2], [1.11, 9.14, 0.41], [-1.11, 13.82, 1.46], [-1.11, 11.11, 1.67], [-1.11, 8.43, 25.18], [-1.11, 11.02, 25.9], [-1.11, 13.75, 26.04], [1.11, 14.56, 0.16], [1.11, 11.78, 0.2], [5.57, 9.14, 0.41], [3.34, 13.82, 1.46], [3.34, 11.11, 1.67], [3.34, 8.43, 25.18], [3.34, 11.02, 25.9], [3.34, 13.75, 26.04], [1.11, 1.14, 2.28], [-1.11, 5.73, 2.75], [3.34, 3.08, 3.08], [3.34, 0.42, 3.65], [1.11, 5.06, 4.14], [1.12, 2.42, 4.57], [-1.11, 7.11, 5.07], [-1.11, 4.42, 5.54], [3.34, 1.76, 5.99], [1.12, 6.45, 6.48], [1.12, 3.76, 6.96], [1.12, 1.08, 7.43], [-1.11, 5.77, 7.92], [3.34, 3.1, 8.38], [3.35, 0.43, 8.84], [1.11, 5.1, 9.34], [1.12, 2.47, 9.79], [-1.11, 7.12, 10.24], [-1.11, 4.42, 10.84], [3.35, 1.8, 11.17], [1.14, 6.4, 11.59], [1.14, 3.78, 12.26], [1.11, 1.06, 12.46], [3.34, 0.29, 13.74], [3.32, 3.04, 13.76], [-1.11, 5.83, 13.25], [1.12, 0.96, 15.04], [1.1, 3.68, 15.22], [1.02, 6.26, 15.86], [3.34, 1.69, 16.33], [-1.11, 4.25, 16.86], [-1.11, 7.03, 17.3], [1.12, 2.33, 17.74], [1.12, 4.97, 18.18], [3.34, 0.3, 18.67], [3.35, 2.98, 19.13], [-1.11, 5.64, 19.62], [1.12, 0.94, 20.07], [1.12, 3.64, 20.57], [1.11, 6.32, 21.04], [3.35, 1.64, 21.52], [-1.11, 4.31, 21.99], [-1.11, 6.98, 22.44], [1.12, 2.31, 22.94], [1.12, 4.94, 23.39], [3.34, 0.31, 23.84], [3.34, 2.98, 24.48], [-1.11, 5.62, 24.78], [-1.11, 8.52, 2.28], [-3.34, 13.12, 2.75], [1.11, 10.47, 3.08], [1.11, 7.81, 3.65], [-1.11, 12.45, 4.14], [-1.11, 9.81, 4.57], [-3.34, 14.5, 5.07], [-3.34, 11.81, 5.54], [1.12, 9.15, 5.99], [-1.11, 13.84, 6.48], [-1.11, 11.15, 6.96], [-1.11, 8.47, 7.43], [-3.34, 13.16, 7.92], [1.12, 10.5, 8.38], [1.11, 7.82, 8.84], [-1.11, 12.49, 9.34], [-1.11, 9.87, 9.78], [-3.34, 14.51, 10.24], [-3.34, 11.84, 10.87], [1.12, 9.19, 11.17], [-1.11, 13.77, 11.58], [-1.11, 11.22, 12.31], [-1.11, 8.54, 12.46], [1.12, 7.68, 13.74], [1.14, 10.42, 13.76], [-3.37, 13.05, 13.99], [-1.11, 8.36, 15.06], [-1.11, 11.07, 15.23], [-1.11, 13.65, 15.87], [1.12, 9.08, 16.33], [-3.36, 11.71, 16.65], [-3.37, 14.36, 17.22], [-1.11, 9.75, 17.73], [-1.11, 12.37, 18.15], [1.12, 7.68, 18.67], [1.11, 10.37, 19.13], [-3.34, 13.03, 19.58], [-1.11, 8.35, 20.08], [-1.11, 11.03, 20.55], [-1.11, 13.71, 21.03], [1.11, 9.03, 21.52], [-3.34, 11.7, 21.98], [-3.34, 14.37, 22.43], [-1.11, 9.7, 22.94], [-1.12, 12.33, 23.39], [1.11, 7.7, 23.84], [1.11, 10.36, 24.48], [-3.34, 13.01, 24.77], [3.34, 8.52, 2.28], [1.11, 13.12, 2.75], [5.57, 10.47, 3.09], [5.57, 7.8, 3.65], [3.34, 12.45, 4.14], [3.34, 9.81, 4.57], [1.11, 14.5, 5.07], [1.11, 11.81, 5.54], [5.57, 9.15, 5.99], [3.34, 13.84, 6.48], [3.34, 11.15, 6.96], [3.34, 8.47, 7.43], [1.12, 13.16, 7.92], [5.57, 10.49, 8.38], [5.57, 7.82, 8.84], [3.34, 12.49, 9.34], [3.34, 9.86, 9.79], [1.12, 14.51, 10.24], [1.11, 11.84, 10.87], [5.57, 9.18, 11.19], [3.32, 13.79, 11.59], [3.32, 11.17, 12.26], [3.36, 8.45, 12.46], [5.57, 7.58, 13.73], [5.57, 10.41, 13.78], [1.15, 13.05, 13.99], [3.35, 8.35, 15.04], [3.36, 11.07, 15.22], [3.44, 13.65, 15.86], [5.57, 9.01, 16.36], [1.14, 11.71, 16.65], [1.14, 14.36, 17.22], [3.34, 9.72, 17.74], [3.34, 12.36, 18.18], [5.57, 7.67, 18.67], [5.57, 10.32, 19.21], [1.12, 13.03, 19.58], [3.33, 8.32, 20.07], [3.34, 11.03, 20.57], [3.34, 13.71, 21.04], [5.57, 9.02, 21.52], [1.11, 11.69, 21.98], [1.12, 14.37, 22.43], [3.34, 9.7, 22.94], [3.34, 12.33, 23.39], [5.57, 7.69, 23.84], [5.57, 10.36, 24.48], [1.12, 13.01, 24.77], [-1.11, 4.97, 15.01]]}, "run_times": ["search for forms and paths on the learned potential PET-MAD, 29 runs (128 to 169 atoms): 3 to 3,617 s each on 8 vCPUs (AMD EPYC, AMD EPYC 9755, Intel Xeon).", "search for forms and paths on the learned potential PET-MAD, 2 runs (169 atoms): 67 to 6,923 s each on 16 vCPUs (AMD EPYC, AMD EPYC 9755).", "r²SCAN relaxations of forms, paths and saddles in the DFT code, 44 runs (168 to 169 atoms): 154 to 3,307 s each on 16 vCPUs (AMD EPYC, AMD EPYC 9755, Intel Xeon, Intel Xeon 6975P-C).", "r²SCAN single point, with a search for lower electronic states, in the DFT code, 2 runs (128 to 168 atoms): 265 to 1,746 s each on 16 vCPUs (AMD EPYC).", "PBEsol stresses of the perfect crystal, for its lattice, in the DFT code (1 atoms): 5 s on 16 vCPUs (AMD EPYC).", "PBEsol single point, with a search for lower electronic states, in the DFT code (168 atoms): 588 s on 16 vCPUs (AMD EPYC).", "RPBE stresses of the perfect crystal, for its lattice, in the DFT code (1 atoms): 4 s on 16 vCPUs (AMD EPYC).", "RPBE single point, with a search for lower electronic states, in the DFT code (168 atoms): 804 s on 16 vCPUs (AMD EPYC).", "r²SCAN relaxations of forms, paths and saddles in the DFT code, 31 runs (169 atoms): 12 to 84 s each on one H100.", "force constants on the learned potential PET-MAD, from which DFT's optimiser starts, 8 runs (169 atoms): 44 to 78 s each on 8 vCPUs (AMD EPYC, AMD EPYC 9755, Intel Xeon).", "r²SCAN single point, with a search for lower electronic states, in the DFT code, 16 runs (128 to 169 atoms): 32 to 63 s each on one H100.", "PBEsol single point, with a search for lower electronic states, in the DFT code, 8 runs (128 to 169 atoms): 25 to 39 s each on one H100.", "RPBE single point, with a search for lower electronic states, in the DFT code, 8 runs (128 to 169 atoms): 18 to 41 s each on one H100.", "r²SCAN single point, with a search for lower electronic states, in the DFT code (168 atoms): 50 s on one H200.", "r²SCAN relaxations of forms, paths and saddles in the DFT code, 3 runs (128 to 129 atoms): 424 to 1,476 s each on 8 vCPUs (AMD EPYC, Intel Xeon).", "PBEsol single point, with a search for lower electronic states, in the DFT code (128 atoms): 24 s on one H200.", "RPBE single point, with a search for lower electronic states, in the DFT code (128 atoms): 18 s on one H200."]}